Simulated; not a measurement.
{"series": "OH replaced by X (1.9 per nm², or 1/2 for each (1×1) cell of the unreconstructed face), on hydroxylated monoclinic HfO₂(001), with 7.6 bridging OH per nm²", "what_changes": "the halogen X", "about": "These values are gathered from the members' own records, and the series may have further members that aren't given here. A pair of members is compared in the methods that have both. The methods disagree on it if two put it in opposite orders, each by more than any stated margin, and it's otherwise too close to tell if one is within that margin. Signs are counted likewise. A percentage is null where the mean size is within the margin. Agreement between methods doesn't show that they're right.", "quantities": [{"quantity": "the mean energy of OH(surface) + HX(g) → X(surface) + H₂O(g), in eV", "methods_and_checks": ["r²SCAN+rVV10, on the lowest structures that a search on learned potentials and DFT's relaxations found. A mean or a change counts from the starting surface. RPBE, rev-vdW-DF2 and HSE06 are single points on the r²SCAN+rVV10 structures and lattice, and of those only rev-vdW-DF2 has dispersion. The cell keeps the untreated lattice, so a modified layer can be strained. Energies have no zero-point, thermal or spin–orbit terms, and none is a barrier. These values haven't been checked against measurements."], "members": [{"member": "F", "note": "The added atoms lie on the surface, and break none of its back bonds.", "r²SCAN+rVV10": -0.46, "RPBE": -0.56, "rev-vdW-DF2": -0.43, "HSE06": -0.48}, {"member": "Cl", "note": "The added atoms lie on the surface, and break none of its back bonds.", "r²SCAN+rVV10": 0.01, "RPBE": -0.18, "rev-vdW-DF2": -0.02, "HSE06": -0.09}, {"member": "Br", "note": "The added atoms lie on the surface, and break none of its back bonds.", "r²SCAN+rVV10": -0.03, "RPBE": -0.19, "rev-vdW-DF2": -0.04, "HSE06": -0.11}], "agreement": {"margin": 0.03, "all methods": {"on_each_member's_sign": {"agree": 1, "disagree": 0, "too_close_to_tell": 2}, "on_each_pair's_order": {"agree": 2, "disagree": 0, "too_close_to_tell": 1}}, "RPBE against r²SCAN+rVV10": {"on_each_member's_sign": {"agree": 1, "disagree": 0, "too_close_to_tell": 2}, "on_each_pair's_order": {"agree": 2, "disagree": 0, "too_close_to_tell": 1}, "mean_difference": -0.15, "mean_absolute_difference_as_percent_of_the_mean_size": 90.0, "mean_absolute_difference_in_changes_between_members_as_percent_of_their_mean_size": 19.1}, "rev-vdW-DF2 against r²SCAN+rVV10": {"on_each_member's_sign": {"agree": 1, "disagree": 0, "too_close_to_tell": 2}, "on_each_pair's_order": {"agree": 2, "disagree": 0, "too_close_to_tell": 1}, "mean_difference": -0.00333, "mean_absolute_difference_as_percent_of_the_mean_size": 14.0, "mean_absolute_difference_in_changes_between_members_as_percent_of_their_mean_size": 12.8}, "HSE06 against r²SCAN+rVV10": {"on_each_member's_sign": {"agree": 1, "disagree": 0, "too_close_to_tell": 2}, "on_each_pair's_order": {"agree": 2, "disagree": 0, "too_close_to_tell": 1}, "mean_difference": -0.0667, "mean_absolute_difference_as_percent_of_the_mean_size": 40.0, "mean_absolute_difference_in_changes_between_members_as_percent_of_their_mean_size": 17.0}}}, {"quantity": "the rise of the vacuum level over the slab's inside, in eV", "methods_and_checks": ["r²SCAN+rVV10, on the lowest structures that a search on learned potentials and DFT's relaxations found. A mean or a change counts from the starting surface. RPBE, rev-vdW-DF2 and HSE06 are single points on the r²SCAN+rVV10 structures and lattice, and of those only rev-vdW-DF2 has dispersion. The cell keeps the untreated lattice, so a modified layer can be strained. Energies have no zero-point, thermal or spin–orbit terms, and none is a barrier. These values haven't been checked against measurements."], "members": [{"member": "F", "r²SCAN+rVV10": 0.34, "RPBE": 0.33, "rev-vdW-DF2": 0.33, "HSE06": 0.35}, {"member": "Cl", "r²SCAN+rVV10": 0.24, "RPBE": 0.27, "rev-vdW-DF2": 0.22, "HSE06": 0.24}, {"member": "Br", "r²SCAN+rVV10": 0.42, "RPBE": 0.44, "rev-vdW-DF2": 0.38, "HSE06": 0.42}], "agreement": {"margin": 0.03, "all methods": {"on_each_member's_sign": {"agree": 3, "disagree": 0}, "on_each_pair's_order": {"agree": 3, "disagree": 0}}, "RPBE against r²SCAN+rVV10": {"on_each_member's_sign": {"agree": 3, "disagree": 0}, "on_each_pair's_order": {"agree": 3, "disagree": 0}, "mean_difference": 0.0133, "mean_absolute_difference_as_percent_of_the_mean_size": 6.0, "mean_absolute_difference_in_changes_between_members_as_percent_of_their_mean_size": 22.2}, "rev-vdW-DF2 against r²SCAN+rVV10": {"on_each_member's_sign": {"agree": 3, "disagree": 0}, "on_each_pair's_order": {"agree": 3, "disagree": 0}, "mean_difference": -0.0233, "mean_absolute_difference_as_percent_of_the_mean_size": 7.0, "mean_absolute_difference_in_changes_between_members_as_percent_of_their_mean_size": 16.7}, "HSE06 against r²SCAN+rVV10": {"on_each_member's_sign": {"agree": 3, "disagree": 0}, "on_each_pair's_order": {"agree": 3, "disagree": 0}, "mean_difference": 0.00333, "mean_absolute_difference_as_percent_of_the_mean_size": 1.0, "mean_absolute_difference_in_changes_between_members_as_percent_of_their_mean_size": 5.6}}}]}